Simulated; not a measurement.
{"reaction": "NbCl5 + Si2Cl6 → Nb(SiCl3)Cl4 + SiCl4", "what": "Silylation in the gas: Cl on Nb changes places with SiCl3 on the Si of Si2Cl6.", "about": "One reaction of two uncharged molecules in the gas. The first is a precursor for atomic layer or chemical vapour deposition, a fragment of one or the product of its earlier exchanges, and the other a co-reactant, etchant, by-product or radical that it may meet. Such reactions run where doses overlap, and are only analogues of those on a surface. The reaction was listed by rule, so the same pair may react faster in another way, and its molecules may never have been made. Each is taken as a monomer, though some, such as BH3 and many of Al's, dimerise. Formulas show which atoms are joined, and no multiple bonds.", "method": {"program": "PySCF 2.15.1, in Gaussian basis sets with density fitting. Elements beyond Kr have scalar-relativistic core potentials, and lighter ones no relativity.", "search": "The learned potential OrbMol-v2 searched each molecule's shapes, conformers and spins. It sought the path from random guesses with the bonds half made, and by drawing the free molecules together, and followed each saddle down on both sides. Isomers of one complex are taken to interconvert freely.", "structures": "The lowest few forms of each molecule and the lowest path's saddles were relaxed in ωB97X-D3(BJ), in def2-TZVP with def2-SVP on C and H. So were that path's intermediates, and the reactants' complex and the deepest one where the potential binds them by over 34 kJ/mol, in one whole spin. That functional also gave the harmonic vibrations (by finite differences), the dipoles, the Mayer bond orders and the Hirshfeld charges, whose free atoms are spherical, spin-restricted Hartree–Fock ones.", "energies": "Single points on those structures in def2-TZVPD, with no counterpoise correction. ωB97M-V is the main method, and each molecule has the spin that is lowest in it. Open shells are unrestricted, and so is a singlet saddle, pair's complex or molecule with a partly filled d shell, where ωB97X-D3(BJ) finds that lower. Those states were tested for stability only in that functional, from which the others start. The d⁰ molecules of Cr, Ru and Os were tested too, unless a doubt says otherwise, but are taken as open shells only where all four functionals prefer that by 8 kJ/mol or more, since exact exchange favours it. Other singlet molecules are restricted and untested. r²SCAN has no exact exchange, and usually puts barriers too low. Spin–orbit coupling is left out, but for the levels of free O, OH and halogen atoms, which are from separate first-order PBE0 runs in our DFT code.", "CCSD(T)": "On restricted Hartree–Fock orbitals with a frozen core, in def2-TZVPP, plus MP2's change on going to def2-QZVPP. It isn't extrapolated to a complete basis. Transition metals' outer s and p shells, and the d shells of Ga to Br and In to I, are correlated in these valence bases with no counterpoise correction, which overbinds their saddles and complexes (by up to 26 kJ/mol, or 39%, in a few tests in MP2).", "thermal_terms": "Ideal gases at 1 bar, of rigid rotors with unscaled harmonic vibrations, each in one conformer. The entropy of modes under about 100 cm⁻¹ is damped by Grimme's formula. All the methods share these terms.", "rates": "Transition-state theory from the free reactants over each saddle, with Eckart's tunnelling. That is in series with their meeting, as hard spheres 5 Å across, and with the products' parting, by detailed balance with such a meeting (or for a single product, with its falling apart at kT/h). They're forward rates, in the limit of high pressure, with any complex in a steady state. An error of 10 kJ/mol changes one eightfold at 300 °C. The shared entropies' error can be tenfold too, and isn't in the spread."}, "known_errors": ["Against measurements on small molecules, ωB97M-V missed three of our five marks. Its reaction enthalpies are off by 7 kJ/mol on average (8%) in 27 cases with no transition metal, which passed, and by 20 (24%) in 14 with one, which missed. Its 16 rates of abstraction are off threefold on average, which passed. Its 12 other rates are off twentyfold, and their changes between like cases by 106%, which missed. The worst are its only two of transition metals: Ti(NMe2)4 with NH3 is ten million times too slow, for no known reason, and Fe(CO)4 with H2, which changes spin, 20,000 times too fast. Its 20 activation energies are off by 7 kJ/mol (42%), which missed. In that order CCSD(T), which lacks that Ti case, is off by 6%, 16%, elevenfold, eightfold and 21%. Four more cases have no calculated rate. Nearly all the rates are of silanes and germanes, and none is of Mo, W, Ru, Rh or Ir, nor of an exchange between centres, a silylation, an addition to an oxo or a transfer of O.", "In 47 random cases with a rate, most of them small, a separate search from other random starts gave one over ten times higher in 1 (2%), by 300,000 times, and over ten times lower in 2.", "DFT refines only the potential's lowest saddle for a stage, unless that fails. "], "molecules": {"NbCl5": {"spin": "singlet", "reacting_bonds": ["Nb–Cl 2.30 Å, order 1.13"], "charges_e": ["Nb +0.74"], "dipole_D": 0.02, "symmetry_number": 6}, "Si2Cl6": {"spin": "singlet", "reacting_bonds": ["Si–Si 2.31 Å, order 0.90"], "charges_e": ["Si +0.24"], "dipole_D": 0.0, "symmetry_number": 6}, "Nb(SiCl3)Cl4": {"spin": "singlet", "reacting_bonds": ["Nb–Si 2.57 Å, order 0.92"], "charges_e": ["Nb +0.61"], "dipole_D": 0.85, "symmetry_number": 2}, "SiCl4": {"spin": "singlet", "reacting_bonds": ["Si–Cl 2.02 Å, order 1.25"], "charges_e": ["Si +0.34"], "dipole_D": 0.01, "symmetry_number": 12}}, "reaction_enthalpy_at_298_K_kJ_mol": {"ωB97M-V": -5.5, "PW6B95-D3(BJ)": 1.6, "PBE0-D3(BJ)": 9.0, "r²SCAN-D4": 18.5, "CCSD(T)": 4.2, "range": "24.0 kJ/mol, of values near zero", "signs": "differ"}, "of_which_zero_point_kJ_mol": 0.7, "reaction_entropy_at_298_K_J_mol_K": -3.1, "ωB97M-V_reaction_free_energy_at_1_bar_kJ_mol": {"100 °C": -4.7, "200 °C": -5.0, "300 °C": -5.3, "400 °C": -5.8}, "paths": [{"whole_spin": "singlet", "tries": 192, "path": "The lowest found. A lower one may exist.", "stages": [{"saddle_between": "the reactants' complex and the products' complex, by descents in DFT", "imaginary_mode_cm-1": "156i", "enthalpy_over_the_free_reactants_at_298_K_kJ_mol": {"ωB97M-V": 164.4, "PW6B95-D3(BJ)": 145.1, "PBE0-D3(BJ)": 157.0, "r²SCAN-D4": 168.4, "range": "23.3 kJ/mol, 15% of their mean size", "signs": "agree"}, "of_which_zero_point_kJ_mol": 2.3, "entropy_at_298_K_J_mol_K": -196.0, "parting": ["Nb–Cl 2.70 Å, order 0.45", "Si–Si 2.67 Å, order 0.56"], "forming": ["Nb–Si 3.27 Å, order 0.20", "Si–Cl 2.13 Å, order 0.91"], "other_bonds_between_the_two": ["Nb–Cl 2.61 Å, order 0.53"], "charge_on_the_first_reactants_atoms_e": 0.2, "structure_Å": "Nb 0.00 0.00 0.00; Cl -0.13 2.22 0.33; Cl -1.76 -0.32 -1.38; Cl 2.11 -0.39 0.73; Cl -0.08 -2.69 0.14; Cl -1.07 -0.36 1.95; Cl 2.09 -4.18 -2.40; Si 0.26 -3.47 -1.81; Cl -0.55 -5.31 -1.26; Cl -1.08 -2.95 -3.25; Si 1.64 -1.29 -2.52; Cl 1.55 -1.31 -4.56; Cl 1.17 0.83 -2.18; Cl 3.65 -1.24 -2.09"}]}], "rates": {"°C": [100, 200, 300, 400], "log10_rate_constant_cm3_per_molecule_and_s": {"ωB97M-V": [-39.7, -34.6, -31.3, -28.9], "PW6B95-D3(BJ)": [-37.0, -32.5, -29.5, -27.4], "PBE0-D3(BJ)": [-38.6, -33.8, -30.6, -28.3], "r²SCAN-D4": [-40.2, -35.0, -31.6, -29.2], "range": [3.2, 2.5, 2.1, 1.8]}, "ωB97M-V_log10_chance_per_collision": [-29.9, -24.9, -21.6, -19.3], "ωB97M-V_limited_at_300_°C_by": "a saddle", "ωB97M-V_tunnelling_factor_at_the_highest_saddle": [1.0, 1.0, 1.0, 1.0]}, "run_times": ["search over shapes, conformers and spins, with the learned potential OrbMol-v2, 4 runs (5 to 9 atoms): 10 to 26 s each on 4 vCPUs (AMD EPYC, Intel Xeon).", "ωB97X-D3(BJ) relaxations and vibrations, and single points in four functionals, in PySCF, 3 runs (5 to 8 atoms): 105 to 576 s each on 8 vCPUs (AMD EPYC).", "ωB97X-D3(BJ) relaxations and vibrations, and single points in four functionals, in PySCF (9 atoms): 1,246 s on 16 vCPUs (AMD EPYC).", "search for a reaction's path, with the learned potential OrbMol-v2, 2 runs (14 atoms): 291 to 741 s each on 16 vCPUs (AMD EPYC).", "ωB97X-D3(BJ) saddle search and vibrations, and single points in four functionals, in PySCF (14 atoms): 11,952 s on 32 vCPUs (AMD EPYC).", "CCSD(T) in a triple-zeta basis, and MP2 in that and a quadruple-zeta one, in PySCF, 2 runs (6 to 8 atoms): 583 to 1,452 s each on 16 vCPUs (AMD EPYC).", "CCSD(T) in a triple-zeta basis, and MP2 in that and a quadruple-zeta one, in PySCF (9 atoms): 2,621 s on 32 vCPUs (AMD EPYC).", "CCSD(T) in a triple-zeta basis, and MP2 in that and a quadruple-zeta one, in PySCF (5 atoms): 164 s on 8 vCPUs (AMD EPYC)."]}